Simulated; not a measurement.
{"series": "Rh clusters on Ti(0001)", "what_changes": "the number of atoms", "about": "These values are gathered from the members' own records, and the series may have further members that aren't given here. A pair of members is compared in the methods that have both. The methods disagree on it if two put it in opposite orders, each by more than any stated margin, and it's otherwise too close to tell if one is within that margin. Signs are counted likewise. A percentage is null where the mean size is within the margin. Agreement between methods doesn't show that they're right.", "quantities": [{"quantity": "binding of the last atom, against a lone adatom, in eV", "methods_and_checks": ["Slab DFT in our DFT code, on the lowest flat and heaped clusters that a search with learned potentials and DFT found. Each semilocal method relaxed those, and any hybrid's or VASP's values are single points. A positive binding is a gain. One that breaks or much stretches a bond of the slab counts as reacted, and is used only where no other was found, or where most clusters react. A cluster is heaped if an atom sits on top of others, or stands over 1.2 Å above one and clearly further from the slab, so an upright one counts. Any other is called flat, and can be tilted, puckered or even three-dimensional. Either may be a saddle. This method missed our own marks against measurements. In r²SCAN+rVV10, dimers' binding on metals had a median error of 47% (0.09 eV; always guessing the measured median gives 34%), too strong in 6 of 14, with the right sign in 10 of 11 changes over 0.1 eV. Lone atoms' binding, nearly all on metals, had a median error of 26% (0.53 eV; always guessing the measured median gives 15%), too strong in 21 of 26, with the right sign in 48 of 62 changes over 0.1 eV. Whether the flat cluster of six is the lower gave the observed wetting in 50 of 59 pairs, and wrongly said 'wets' in 9 and 'does not wet' in 0, while guessing that metals alone are wetted gets 50. No nitride, silica or passivated face was among these. The search can miss a form's lowest cluster, and the slab, its mesh or a sheet's cell can be too small. A search of twice the effort from another seed, on 25 random pairs whose surface mostly stays intact, ended over 0.1 eV lower for 8 of 129 structures and as much higher for 1 (by at most 1.2 eV, or 11% of that one's binding against free atoms). It found 6 forms that the first hadn't, and missed 3. With a denser mesh (and a metal one layer thicker) or a wider sheet, the binding per atom of 12 clusters of four against free atoms moved by at most 0.09 eV (2%). Heaped less flat moved by at most 0.11 eV (10% of its mean size), but for one case whose new search missed the lowest heap, by 2.0 eV."], "members": [{"member": "2 atoms", "note": "Its own record lists doubts.", "PBEsol": -0.11, "r²SCAN+rVV10": 0.35, "RPBE": -0.04}, {"member": "3 atoms", "note": "Its own record lists doubts.", "PBEsol": -0.02, "r²SCAN+rVV10": 0.29, "RPBE": -0.09}, {"member": "4 atoms", "note": "Its own record lists doubts.", "PBEsol": -0.03, "r²SCAN+rVV10": 0.35, "RPBE": 0.0}, {"member": "5 atoms", "note": "Its own record lists doubts.", "PBEsol": -0.09, "r²SCAN+rVV10": 0.28, "RPBE": -0.14}, {"member": "6 atoms", "note": "Its own record lists doubts.", "PBEsol": -0.02, "r²SCAN+rVV10": 0.42, "RPBE": 0.03}], "agreement": {"margin": 0.05, "all methods": {"on_each_member's_sign": {"agree": 0, "disagree": 3, "too_close_to_tell": 2}, "on_each_pair's_order": {"agree": 3, "disagree": 1, "too_close_to_tell": 6}}, "r²SCAN+rVV10 against PBEsol": {"on_each_member's_sign": {"agree": 0, "disagree": 2, "too_close_to_tell": 3}, "on_each_pair's_order": {"agree": 3, "disagree": 1, "too_close_to_tell": 6}, "mean_difference": 0.392, "mean_absolute_difference_as_percent_of_the_mean_size": 725.9, "mean_absolute_difference_in_changes_between_members_as_percent_of_their_mean_size": null}, "RPBE against PBEsol": {"on_each_member's_sign": {"agree": 1, "disagree": 0, "too_close_to_tell": 4}, "on_each_pair's_order": {"agree": 3, "disagree": 0, "too_close_to_tell": 7}, "mean_difference": 0.006, "mean_absolute_difference_as_percent_of_the_mean_size": 100.0, "mean_absolute_difference_in_changes_between_members_as_percent_of_their_mean_size": null}}}, {"quantity": "energy per atom over the bulk metal, in eV", "methods_and_checks": ["Slab DFT in our DFT code, on the lowest flat and heaped clusters that a search with learned potentials and DFT found. Each semilocal method relaxed those, and any hybrid's or VASP's values are single points. A positive binding is a gain. One that breaks or much stretches a bond of the slab counts as reacted, and is used only where no other was found, or where most clusters react. A cluster is heaped if an atom sits on top of others, or stands over 1.2 Å above one and clearly further from the slab, so an upright one counts. Any other is called flat, and can be tilted, puckered or even three-dimensional. Either may be a saddle. This method missed our own marks against measurements. In r²SCAN+rVV10, dimers' binding on metals had a median error of 47% (0.09 eV; always guessing the measured median gives 34%), too strong in 6 of 14, with the right sign in 10 of 11 changes over 0.1 eV. Lone atoms' binding, nearly all on metals, had a median error of 26% (0.53 eV; always guessing the measured median gives 15%), too strong in 21 of 26, with the right sign in 48 of 62 changes over 0.1 eV. Whether the flat cluster of six is the lower gave the observed wetting in 50 of 59 pairs, and wrongly said 'wets' in 9 and 'does not wet' in 0, while guessing that metals alone are wetted gets 50. No nitride, silica or passivated face was among these. The search can miss a form's lowest cluster, and the slab, its mesh or a sheet's cell can be too small. A search of twice the effort from another seed, on 25 random pairs whose surface mostly stays intact, ended over 0.1 eV lower for 8 of 129 structures and as much higher for 1 (by at most 1.2 eV, or 11% of that one's binding against free atoms). It found 6 forms that the first hadn't, and missed 3. With a denser mesh (and a metal one layer thicker) or a wider sheet, the binding per atom of 12 clusters of four against free atoms moved by at most 0.09 eV (2%). Heaped less flat moved by at most 0.11 eV (10% of its mean size), but for one case whose new search missed the lowest heap, by 2.0 eV."], "members": [{"member": "2 atoms", "note": "Its own record lists doubts.", "PBEsol": -0.93, "r²SCAN+rVV10": -0.7, "RPBE": -1.15}, {"member": "3 atoms", "note": "Its own record lists doubts.", "PBEsol": -0.94, "r²SCAN+rVV10": -0.73, "RPBE": -1.13}, {"member": "4 atoms", "note": "Its own record lists doubts.", "PBEsol": -0.94, "r²SCAN+rVV10": -0.77, "RPBE": -1.14}, {"member": "5 atoms", "note": "Its own record lists doubts.", "PBEsol": -0.93, "r²SCAN+rVV10": -0.77, "RPBE": -1.12}, {"member": "6 atoms", "note": "Its own record lists doubts.", "PBEsol": -0.94, "r²SCAN+rVV10": -0.8, "RPBE": -1.13}], "agreement": {"margin": 0.04, "all methods": {"on_each_member's_sign": {"agree": 5, "disagree": 0}, "on_each_pair's_order": {"agree": 0, "disagree": 0, "too_close_to_tell": 10}}, "r²SCAN+rVV10 against PBEsol": {"on_each_member's_sign": {"agree": 5, "disagree": 0}, "on_each_pair's_order": {"agree": 0, "disagree": 0, "too_close_to_tell": 10}, "mean_difference": 0.182, "mean_absolute_difference_as_percent_of_the_mean_size": 19.4, "mean_absolute_difference_in_changes_between_members_as_percent_of_their_mean_size": null}, "RPBE against PBEsol": {"on_each_member's_sign": {"agree": 5, "disagree": 0}, "on_each_pair's_order": {"agree": 0, "disagree": 0, "too_close_to_tell": 10}, "mean_difference": -0.198, "mean_absolute_difference_as_percent_of_the_mean_size": 21.2, "mean_absolute_difference_in_changes_between_members_as_percent_of_their_mean_size": null}}}]}